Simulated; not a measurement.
{"formula": "CeTcSi", "space_group": "Pnma", "property": "plasma frequency and Fermi velocity", "method": {"name": "r²SCAN", "program": "The DFT code and BoltzTraP2 26.3.1", "known_error": "In our tests on 28 metals, its plasma frequencies missed the measured ones by 13% in the median and were mostly too high, most of all in the magnets Fe and FeSn, at 1.7 and 2.6 times the measured."}, "notes": ["BoltzTraP2 interpolated the bands from 1078 irreducible k-points. The sums over the Fermi surface are at 300 K, without spin–orbit coupling. The plasma frequency is Drude's, unscreened. All electrons are taken to have one mean free path λ, which isn't calculated. Correlations that make electrons heavier are left out.", "Where Ce's 4f states lie at the Fermi level, their correlation can make the real velocity and plasma frequency far lower.", "The remaining notes are on the crystal's structure and ground state.", "r²SCAN leaves the 4f electron of trivalent Ce at the Fermi level, which can make an insulator a metal. A partly filled 4f shell has several states in r²SCAN, and a calculation can end in one that is up to 0.1 eV per atom above the lowest."], "values": {"plasma_frequency_eV": 2.32, "rms_fermi_velocity_1e5_m_per_s": 1.76, "resistivity_times_mean_free_path_1e-16_ohm_m2": 17.5, "lowest_plasma_frequency_eV": 1.61, "highest_plasma_frequency_eV": 2.71, "resistivity_times_mean_free_path_along_best_axis_1e-16_ohm_m2": 13.8, "resistivity_times_mean_free_path_along_worst_axis_1e-16_ohm_m2": 32.7}, "structure": {"cell": {"a": 7.362, "b": 4.498, "c": 6.645}, "sites": [["Ce", "4c", 0.0295, 0.25, 0.1701], ["Tc", "4c", 0.3566, 0.25, 0.9402], ["Si", "4c", 0.1878, 0.25, 0.6136]], "relaxed_in": "r²SCAN", "starting_structure": "a guess, made by putting other elements into another crystal's structure, and relaxing or resizing it with learned potentials"}, "ground_state": {"method": "r²SCAN", "program": "dft", "energy_above_hull_meV_per_atom": 0, "magnetic_order": "none"}, "notes_on_the_results": {"notes": ["The plasma frequency is 2.71 eV along c, 2.48 along a and 1.61 along b, with a root mean square of 2.32. On their own k-mesh, these sums have 1.22 states per eV and atom at the Fermi level.", "The resistivity times λ is 13.8 × 10⁻¹⁶ Ω m² along c, 14.6 along a and 32.7 along b, with a harmonic mean of 17.5."]}, "run_times": {"this_property": ["r²SCAN single point with band energies, 7 runs (12 atoms, 210 k-points): from 10 s (bands at 320 k-points) to 47 s (bands at 1,078 k-points) on 16 vCPUs, summing to 2.7 min.", "BoltzTraP2, band interpolation and Boltzmann transport, 4 runs (12 atoms): from 2 s (9 bands, 72 irreducible k-points) to 7 s (10 bands, 1,078 irreducible k-points) on 4 vCPUs (AMD EPYC), summing to 14 s.", "Together these used 45 vCPU-minutes."]}}